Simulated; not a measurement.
{"series": "Zr at the Σ9 (221)[1-10] symmetric tilt boundary of fcc metals", "what_changes": "the host", "about": "These values are gathered from the members' own records, and the series may have further members that aren't given here. A pair of members is compared in the methods that have both. The methods disagree on it if two put it in opposite orders, each by more than any stated margin, and it's otherwise too close to tell if one is within that margin. Signs are counted likewise. A percentage is null where the mean size is within the margin. Agreement between methods doesn't show that they're right.", "quantities": [{"quantity": "segregation energy, in eV: the guest's lowest form at the boundary less its lowest in the bulk, so negative where it's bound", "methods_and_checks": ["r²SCAN relaxations, from a learned potential's search, with the other methods as single points on those structures, scaled to their own lattices. They're at 0 K, with one guest in a small periodic cell. In our tests on 14 cases in metals, twice the area moved the lowest segregation energy by 0.04 eV on average (6% of the mean size, and at most 0.20 eV), and the change in the work of separation by 0.05 eV on average (5% of the mean size, and at most 0.39 eV). Harder searches on other potentials found a form over 0.05 eV lower, in the bulk or at the boundary, in none of 40 random cases, and on the faces in 1 of 40. This sort missed its lab check, of segregation energies in metals. Differences between guests' enthalpies in one metal were off by 0.43 eV, or 139% of their measured size. The median of three of our higher-energy boundaries stood for a polycrystal. Ours is the lowest site's energy at 0 K, while a measurement is made hot, and averages over many sites."], "members": [{"member": "Cu", "r²SCAN": -0.75, "PBEsol": -0.74, "RPBE": -0.58}, {"member": "Rh", "r²SCAN": -0.41, "PBEsol": -0.47, "RPBE": -0.37}], "agreement": {"margin": 0.05, "all methods": {"on_each_member's_sign": {"agree": 2, "disagree": 0}, "on_each_pair's_order": {"agree": 1, "disagree": 0}}, "PBEsol against r²SCAN": {"on_each_member's_sign": {"agree": 2, "disagree": 0}, "on_each_pair's_order": {"agree": 1, "disagree": 0}, "mean_difference": -0.025, "mean_absolute_difference_as_percent_of_the_mean_size": 6.0, "mean_absolute_difference_in_changes_between_members_as_percent_of_their_mean_size": 20.6}, "RPBE against r²SCAN": {"on_each_member's_sign": {"agree": 2, "disagree": 0}, "on_each_pair's_order": {"agree": 1, "disagree": 0}, "mean_difference": 0.105, "mean_absolute_difference_as_percent_of_the_mean_size": 18.1, "mean_absolute_difference_in_changes_between_members_as_percent_of_their_mean_size": 38.2}}}, {"quantity": "change in the ideal work of separation, in eV for each guest, when the boundary is parted into two free faces, with the guest in its lowest form on or just under either face", "methods_and_checks": ["r²SCAN relaxations, from a learned potential's search, with the other methods as single points on those structures, scaled to their own lattices. They're at 0 K, with one guest in a small periodic cell. In our tests on 14 cases in metals, twice the area moved the lowest segregation energy by 0.04 eV on average (6% of the mean size, and at most 0.20 eV), and the change in the work of separation by 0.05 eV on average (5% of the mean size, and at most 0.39 eV). Harder searches on other potentials found a form over 0.05 eV lower, in the bulk or at the boundary, in none of 40 random cases, and on the faces in 1 of 40. This sort passed its lab check, of the sign of a guest's effect on cohesion in metals. Most of those measurements are loose, and the size of the change is unchecked."], "members": [{"member": "Cu", "r²SCAN": 0.27, "PBEsol": 0.31, "RPBE": 0.47}, {"member": "Rh", "note": "In r²SCAN, on the faces, the cell without the guest is magnetic, which may be an artefact.", "r²SCAN": -0.07, "PBEsol": -0.02, "RPBE": -0.08}], "agreement": {"margin": 0.05, "all methods": {"on_each_member's_sign": {"agree": 1, "disagree": 0, "too_close_to_tell": 1}, "on_each_pair's_order": {"agree": 1, "disagree": 0}}, "PBEsol against r²SCAN": {"on_each_member's_sign": {"agree": 1, "disagree": 0, "too_close_to_tell": 1}, "on_each_pair's_order": {"agree": 1, "disagree": 0}, "mean_difference": 0.045, "mean_absolute_difference_as_percent_of_the_mean_size": 26.5, "mean_absolute_difference_in_changes_between_members_as_percent_of_their_mean_size": 2.9}, "RPBE against r²SCAN": {"on_each_member's_sign": {"agree": 2, "disagree": 0}, "on_each_pair's_order": {"agree": 1, "disagree": 0}, "mean_difference": 0.095, "mean_absolute_difference_as_percent_of_the_mean_size": 61.8, "mean_absolute_difference_in_changes_between_members_as_percent_of_their_mean_size": 61.8}}}]}